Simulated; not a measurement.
{"material": "I4/mmm Ca₄P₂O(001) on Pna2₁ BeSiN₂(100)", "family": "junctions of semiconductors and insulators", "design": {"substrate": "BeSiN2", "film": "Ca4P2O", "fit": 1}, "method": "One abrupt interface between two stoichiometric slabs in vacuum, at 0 K, with the film strained to the substrate. Indices are on the axes of each space group's standard setting. Each crystal was relaxed beforehand in r²SCAN+rVV10 in VASP. The learned potential PET-MAD ranked its faces and endings, and with D3 chose the arrangement, and but for magnetic metals and some other magnets set the film's thinning and inner displacements and each slab's far face, which DFT holds as they are. r²SCAN+rVV10 in our DFT code (PAW, 480 eV, dipole correction) relaxed up to 6 Å on each side of the interface, and the same atoms of each slab alone, for up to three pairs of endings. The values are those of the pair with the highest work of separation less the cost of its two cuts, which is the potential's less what the bare slabs gain in DFT. Band edges are those of the unstrained bulk crystals in HSE06, plus any spin–orbit shift from r²SCAN in VASP, lined up by the atoms' potentials in each slab's middle, and followed to the interface along any field there.", "check_against_measurements": {"summary": "The valence offsets were compared with published measurements on 103 pairs, whatever face was measured, and the conduction offsets on 40, many of them derived from measured gaps. They were 0.91 and 0.93 eV off (root mean square). Half of the valence offsets were within 0.38 eV, but 19 missed by over 1 eV, and the worst by 3.9 eV. Sorted afterwards, those with a face that is said to be made neutral by a partly filled plane, or with a warning of a field, did no better than predicting no change, and those with a gap of over 6 eV were about 1.2 eV off. The work and the dipole are unchecked. About a fifth of the library was added after this comparison: most of its magnets, ordered alloys and semimetals, every crystal of over 24 atoms, and those with Pr, Nd or a noble gas.", "properties": {"valence offset": {"bar": "missed, with a mean error in a change of 0.92 eV, against a bar of 0.35 and 1.76 for predicting no change", "least_change_taken_as_resolved": "0.95 eV"}, "conduction offset": {"bar": "missed, with a mean error in a change of 0.70 eV, against a bar of 0.35 and 1.42 for predicting no change", "least_change_taken_as_resolved": "0.95 eV"}}}, "known_limit": "Our DFT code often warns that a k-mesh, which is shifted off Γ, lacks the crystal's symmetry. For 107 bulk crystals with that warning, the HSE06 gaps were within 0.1 eV of VASP's. Its effect on the slabs is untested.", "warnings": ["Nothing tests how far the two crystals would react in time, or whether this interface could be grown. Other faces, endings or oxygen contents can give very different values."], "caution": "Some of these results are doubtful; see the notes after them.", "substrate": {"formula": "BeSiN2", "space_group": "Pna2_1", "lattice_lengths_A": [4.969, 5.739, 4.672], "face": "(100)", "cells_in_the_ending": 1, "outer_planes_before_relaxing": "BeSiN₂, BeSiN₂ at 0.8 Å, BeSiN₂ at 2.5 Å", "on_the_relaxed_bare_face": "each element's outermost atom lies at a depth of 0.0 Å for N, 0.2 Å for Be and 0.2 Å for Si", "hse06_gap_eV": 6.5, "r2scan_rvv10_gap_without_spin_orbit_coupling_eV": 5.76, "spin_orbit_coupling_included": false, "bare_ionisation_energy_eV": 7.56, "bare_electron_affinity_eV": 1.06}, "film": {"formula": "Ca4P2O", "space_group": "I4/mmm", "lattice_lengths_A": [4.483, 4.483, 15.008], "face": "(001)", "cells_in_the_ending": 1, "outer_planes_before_relaxing": "Ca, P at 0.6 Å, Ca₂O at 2.6 Å", "on_the_relaxed_bare_face": "each element's outermost atom lies at a depth of 0.0 Å for Ca, 0.4 Å for P and 2.4 Å for O", "note": "The lattice lengths are the unstrained crystal's, and the bare levels the strained film's.", "hse06_gap_eV": 2.04, "r2scan_rvv10_gap_without_spin_orbit_coupling_eV": 1.58, "spin_orbit_coupling_included": false, "bare_ionisation_energy_eV": 4.03, "bare_electron_affinity_eV": 1.99}, "fit": "4 cells of Ca₄P₂O(001) on 3 of BeSiN₂(100), with [010] along [001], in 80.4 Å² and 252 atoms; the film is strained by +4.2% and −4.0% in the plane and +0.2% along its normal", "values": {"valence_offset_eV": 1.55, "conduction_offset_eV": -2.92, "work_of_separation_J_per_m2": 2.28, "shortest_distance_across_A": 2.2, "interface_dipole_eV": -1.99, "alignment": "straddling (type I), with the lower conduction edge in Ca₄P₂O and the higher valence edge in Ca₄P₂O"}, "standard_errors": {}, "definitions": {"valence_offset_eV": "The film's valence edge less the substrate's.", "conduction_offset_eV": "The film's conduction edge less the substrate's.", "work_of_separation_J_per_m2": "The energy to part the interface into two relaxed slabs, with the film still strained.", "shortest_distance_across_A": "The shortest distance between an atom of the substrate and one of the film.", "interface_dipole_eV": "How far joining raises the film's levels against the substrate's, from where a common vacuum level puts them."}, "search": ["the learned potential PET-MAD, with D3's dispersion, relaxed 32 placings, and has a work of separation of 2.39 J/m² for this one", "BeSiN₂ ends, before relaxing and in one cell of its face, in BeSiN₂, BeSiN₂ at 0.8 Å, BeSiN₂ at 2.5 Å", "Ca₄P₂O ends, before relaxing and in one cell of its face, in Ca, P at 0.6 Å, Ca₂O at 2.6 Å"], "other_endings": [], "bonding": "shortest distance across 2.20 Å (Ca–N, the film's atom first); contacts within 1.17 times their covalent radii and 0.7 Å of both atoms' shortest: Ca–N 8.7 per nm² at 2.20–2.71 Å, P–Si 3.7 per nm² at 2.35–2.49 Å, Ca–Be 2.5 per nm² at 2.65–2.73 Å, Ca–Si 2.5 per nm² at 2.83–2.88 Å", "structure": {"cell_A": [[4.672, 0.0, 0.0], [0.0, 17.216, 0.0], [0.0, 0.0, 51.2]], "symbols": "N Si Be N N Be Si N Si N Be N N Be Si N Si N Be N N Be Si N N Si Be N N Be Si N Si N Be N N Be Si N Si N Be N N Be Si N Si N Be N N Be Si N N Si Be N N Be Si N Si N Be N N Be Si N Si N Be N N Be Si N N Si Be N N Be Si N Si N Be N N Be Si N Si N Be N N Be Si N Si N Be N N Be Si N N Si Be N N Be Si N Si N Be N N Be Si N Si N Be N N Be Si N N Si Be N N Be Si N Si N Be N N Be Si N Si N Be N N Be Si N Si N Be N N Be Si N Ca P Ca Ca O P Ca Ca P Ca Ca O P Ca Ca P Ca Ca O P Ca Ca P Ca Ca O P Ca Ca P Ca Ca O P Ca Ca P Ca Ca O P Ca Ca P Ca Ca O P Ca Ca P Ca Ca O P Ca Ca P Ca Ca O P Ca Ca P Ca Ca O P Ca Ca P Ca Ca O P Ca Ca P Ca Ca O P Ca", "substrate_atoms": 168, "positions_from_the_learned_potential_A": [[0.63, 5.06, 6.76], [2.22, 2.17, 6.99], [2.17, 5.04, 6.98], [0.6, 2.18, 6.78], [2.96, 3.61, 7.42], [0.02, 0.68, 7.4], [0.05, 3.68, 7.46], [2.93, 0.73, 7.55], [2.33, 0.71, 9.24], [0.56, 3.6, 9.19], [2.3, 3.6, 9.3], [0.61, 0.72, 9.27], [2.94, 5.03, 10.01], [0.01, 2.16, 10.01], [0.02, 5.02, 10.03], [2.91, 2.14, 10.03], [2.34, 2.15, 11.68], [0.56, 5.0, 11.68], [2.34, 5.02, 11.69], [0.59, 2.17, 11.71], [2.93, 3.57, 12.49], [0.0, 0.72, 12.51], [0.0, 3.59, 12.52], [2.9, 0.74, 12.52], [0.56, 3.6, 14.16], [2.34, 0.72, 14.16], [2.34, 3.59, 14.18], [0.59, 0.7, 14.19], [2.93, 5.04, 14.98], [0.0, 2.15, 15.0], [0.0, 5.02, 15.01], [2.9, 2.13, 15.01], [2.34, 2.15, 16.65], [0.56, 5.0, 16.65], [2.34, 5.02, 16.66], [0.59, 2.17, 16.68], [2.93, 3.57, 17.46], [0.0, 0.72, 17.48], [0.0, 3.59, 17.49], [2.9, 0.74, 17.49], [2.35, 0.72, 19.14], [0.57, 3.59, 19.13], [2.35, 3.58, 19.15], [0.6, 0.7, 19.24], [2.93, 5.03, 19.91], [4.65, 2.17, 19.98], [4.67, 5.01, 19.93], [2.9, 2.14, 19.98], [2.37, 2.13, 21.64], [0.59, 5.07, 21.57], [2.36, 5.07, 21.65], [0.62, 2.25, 21.84], [2.95, 3.6, 22.38], [4.57, 0.75, 22.49], [4.65, 3.75, 22.51], [2.9, 0.73, 22.47], [0.63, 10.8, 6.76], [2.22, 7.91, 6.99], [2.17, 10.78, 6.98], [0.6, 7.92, 6.78], [2.96, 9.35, 7.42], [0.02, 6.42, 7.4], [0.05, 9.42, 7.46], [2.93, 6.47, 7.55], [2.33, 6.45, 9.24], [0.56, 9.34, 9.19], [2.3, 9.34, 9.3], [0.61, 6.45, 9.27], [2.94, 10.77, 10.01], [0.01, 7.9, 10.01], [0.02, 10.76, 10.03], [2.91, 7.88, 10.03], [2.34, 7.89, 11.68], [0.56, 10.74, 11.68], [2.34, 10.76, 11.69], [0.59, 7.91, 11.71], [2.93, 9.31, 12.49], [0.0, 6.46, 12.51], [0.0, 9.33, 12.52], [2.9, 6.47, 12.52], [0.56, 9.34, 14.16], [2.34, 6.46, 14.16], [2.34, 9.33, 14.18], [0.59, 6.44, 14.19], [2.93, 10.78, 14.98], [0.0, 7.89, 15.0], [0.0, 10.76, 15.01], [2.9, 7.87, 15.01], [2.34, 7.89, 16.65], [0.56, 10.74, 16.65], [2.34, 10.76, 16.66], [0.59, 7.91, 16.68], [2.93, 9.31, 17.46], [0.0, 6.46, 17.48], [0.0, 9.33, 17.49], [2.9, 6.47, 17.49], [2.34, 6.45, 19.12], [0.57, 9.33, 19.13], [2.35, 9.32, 19.11], [0.59, 6.45, 19.15], [2.93, 10.76, 19.9], [4.66, 7.9, 19.9], [4.67, 10.74, 19.95], [2.9, 7.9, 19.92], [2.37, 7.9, 21.57], [0.58, 10.74, 21.63], [2.36, 10.77, 21.55], [0.61, 7.93, 21.71], [2.92, 9.33, 22.39], [4.55, 6.49, 22.08], [4.63, 9.34, 22.49], [2.96, 6.5, 22.32], [0.63, 16.54, 6.76], [2.22, 13.65, 6.99], [2.17, 16.52, 6.98], [0.6, 13.65, 6.78], [2.96, 15.09, 7.42], [0.02, 12.16, 7.4], [0.05, 15.16, 7.46], [2.93, 12.21, 7.55], [2.33, 12.19, 9.24], [0.56, 15.08, 9.19], [2.3, 15.08, 9.3], [0.61, 12.19, 9.27], [2.94, 16.51, 10.01], [0.01, 13.64, 10.01], [0.02, 16.5, 10.03], [2.91, 13.62, 10.03], [2.34, 13.63, 11.68], [0.56, 16.48, 11.68], [2.34, 16.5, 11.69], [0.59, 13.65, 11.71], [2.93, 15.05, 12.49], [0.0, 12.2, 12.51], [0.0, 15.06, 12.52], [2.9, 12.21, 12.52], [0.56, 15.08, 14.16], [2.34, 12.2, 14.16], [2.34, 15.07, 14.18], [0.59, 12.18, 14.19], [2.93, 16.52, 14.98], [0.0, 13.63, 15.0], [0.0, 16.5, 15.01], [2.9, 13.61, 15.01], [2.34, 13.63, 16.65], [0.56, 16.48, 16.65], [2.34, 16.5, 16.66], [0.59, 13.65, 16.68], [2.93, 15.05, 17.46], [0.0, 12.2, 17.48], [0.0, 15.06, 17.49], [2.9, 12.21, 17.49], [2.34, 12.2, 19.12], [0.57, 15.09, 19.14], [2.35, 15.06, 19.14], [0.59, 12.16, 19.16], [2.94, 16.52, 19.94], [4.67, 13.64, 19.91], [0.01, 16.48, 20.04], [2.9, 13.62, 19.93], [2.36, 13.6, 21.61], [0.57, 16.44, 21.74], [2.36, 16.54, 21.6], [0.61, 13.61, 21.59], [2.94, 15.05, 22.34], [4.54, 12.2, 22.06], [4.64, 14.93, 22.5], [2.96, 12.18, 22.31], [2.57, 2.9, 44.44], [0.22, 0.74, 44.0], [0.23, 2.89, 41.96], [2.57, 0.74, 41.9], [2.57, 2.89, 42.0], [0.23, 0.74, 39.86], [2.57, 15.8, 39.3], [0.23, 0.74, 37.0], [2.57, 2.89, 36.44], [2.57, 0.74, 34.39], [0.23, 2.89, 34.39], [0.23, 0.74, 34.39], [2.57, 2.89, 32.34], [0.23, 0.74, 31.78], [2.57, 2.89, 29.48], [0.23, 0.74, 28.92], [0.23, 2.85, 26.97], [2.57, 0.72, 27.05], [2.57, 2.87, 27.07], [0.21, 0.75, 25.03], [2.47, 16.29, 24.24], [2.57, 15.81, 44.44], [0.22, 13.65, 44.0], [0.23, 15.8, 41.96], [2.57, 13.65, 41.9], [2.57, 15.8, 42.0], [0.23, 13.65, 39.86], [2.57, 11.5, 39.3], [0.23, 13.65, 37.0], [2.57, 15.8, 36.44], [2.57, 13.65, 34.39], [0.23, 15.8, 34.39], [0.23, 13.65, 34.39], [2.57, 15.8, 32.34], [0.23, 13.65, 31.78], [2.57, 15.8, 29.48], [0.23, 13.65, 28.92], [0.23, 15.84, 26.96], [2.59, 13.74, 26.61], [2.57, 15.81, 27.13], [0.3, 13.98, 24.72], [2.51, 11.26, 24.25], [2.57, 11.5, 44.44], [0.22, 9.35, 44.0], [0.23, 11.5, 41.96], [2.57, 9.35, 41.9], [2.57, 11.5, 42.0], [0.23, 9.35, 39.86], [2.57, 7.2, 39.3], [0.23, 9.35, 37.0], [2.57, 11.5, 36.44], [2.57, 9.35, 34.39], [0.23, 11.5, 34.39], [0.23, 9.35, 34.39], [2.57, 11.5, 32.34], [0.23, 9.35, 31.78], [2.57, 11.5, 29.48], [0.23, 9.35, 28.92], [0.23, 11.61, 26.85], [2.57, 9.36, 26.93], [2.57, 11.53, 26.75], [0.26, 9.34, 24.81], [2.47, 7.24, 24.35], [2.57, 7.2, 44.44], [0.22, 5.04, 44.0], [0.23, 7.19, 41.96], [2.57, 5.04, 41.9], [2.57, 7.19, 42.0], [0.23, 5.04, 39.86], [2.57, 2.89, 39.3], [0.23, 5.04, 37.0], [2.57, 7.2, 36.44], [2.57, 5.04, 34.39], [0.23, 7.2, 34.39], [0.23, 5.04, 34.39], [2.57, 7.2, 32.34], [0.23, 5.04, 31.78], [2.57, 7.2, 29.48], [0.23, 5.04, 28.92], [0.22, 7.13, 26.89], [2.58, 4.98, 26.77], [2.56, 7.18, 26.83], [0.3, 4.77, 24.75], [2.51, 2.56, 24.43]], "relaxed_positions_A": [[0.63, 5.06, 6.76], [2.22, 2.17, 6.99], [2.17, 5.04, 6.98], [0.6, 2.18, 6.78], [2.96, 3.61, 7.42], [0.02, 0.68, 7.4], [0.05, 3.68, 7.46], [2.93, 0.73, 7.55], [2.33, 0.71, 9.24], [0.56, 3.6, 9.19], [2.3, 3.6, 9.3], [0.61, 0.72, 9.27], [2.94, 5.03, 10.01], [0.01, 2.16, 10.01], [0.02, 5.02, 10.03], [2.91, 2.14, 10.03], [2.34, 2.15, 11.68], [0.56, 5.0, 11.68], [2.34, 5.02, 11.69], [0.59, 2.17, 11.71], [2.93, 3.57, 12.49], [0.0, 0.72, 12.51], [0.0, 3.59, 12.52], [2.9, 0.74, 12.52], [0.56, 3.6, 14.16], [2.34, 0.72, 14.16], [2.34, 3.59, 14.18], [0.59, 0.7, 14.19], [2.93, 5.04, 14.98], [0.0, 2.15, 15.0], [0.0, 5.02, 15.01], [2.9, 2.13, 15.01], [2.34, 2.15, 16.65], [0.56, 5.0, 16.65], [2.34, 5.02, 16.66], [0.59, 2.17, 16.68], [2.93, 3.57, 17.46], [0.0, 0.72, 17.48], [0.0, 3.59, 17.49], [2.9, 0.74, 17.49], [2.35, 0.72, 19.15], [0.57, 3.59, 19.14], [2.34, 3.58, 19.15], [0.6, 0.7, 19.24], [2.93, 5.03, 19.92], [4.66, 2.17, 20.0], [4.67, 5.01, 19.94], [2.9, 2.15, 19.98], [2.37, 2.13, 21.66], [0.59, 5.06, 21.57], [2.36, 5.07, 21.67], [0.61, 2.24, 21.84], [2.95, 3.6, 22.4], [4.57, 0.74, 22.47], [4.65, 3.76, 22.52], [2.9, 0.73, 22.48], [0.63, 10.8, 6.76], [2.22, 7.91, 6.99], [2.17, 10.78, 6.98], [0.6, 7.92, 6.78], [2.96, 9.35, 7.42], [0.02, 6.42, 7.4], [0.05, 9.42, 7.46], [2.93, 6.47, 7.55], [2.33, 6.45, 9.24], [0.56, 9.34, 9.19], [2.3, 9.34, 9.3], [0.61, 6.45, 9.27], [2.94, 10.77, 10.01], [0.01, 7.9, 10.01], [0.02, 10.76, 10.03], [2.91, 7.88, 10.03], [2.34, 7.89, 11.68], [0.56, 10.74, 11.68], [2.34, 10.76, 11.69], [0.59, 7.91, 11.71], [2.93, 9.31, 12.49], [0.0, 6.46, 12.51], [0.0, 9.33, 12.52], [2.9, 6.47, 12.52], [0.56, 9.34, 14.16], [2.34, 6.46, 14.16], [2.34, 9.33, 14.18], [0.59, 6.44, 14.19], [2.93, 10.78, 14.98], [0.0, 7.89, 15.0], [0.0, 10.76, 15.01], [2.9, 7.87, 15.01], [2.34, 7.89, 16.65], [0.56, 10.74, 16.65], [2.34, 10.76, 16.66], [0.59, 7.91, 16.68], [2.93, 9.31, 17.46], [0.0, 6.46, 17.48], [0.0, 9.33, 17.49], [2.9, 6.47, 17.49], [2.34, 6.46, 19.13], [0.57, 9.33, 19.13], [2.34, 9.32, 19.12], [0.59, 6.45, 19.16], [2.93, 10.76, 19.91], [4.66, 7.9, 19.93], [4.68, 10.74, 19.97], [2.9, 7.9, 19.93], [2.37, 7.9, 21.59], [0.58, 10.74, 21.65], [2.36, 10.77, 21.56], [0.61, 7.93, 21.71], [2.91, 9.33, 22.41], [4.55, 6.48, 22.12], [4.63, 9.34, 22.52], [2.96, 6.5, 22.34], [0.63, 16.54, 6.76], [2.22, 13.65, 6.99], [2.17, 16.52, 6.98], [0.6, 13.65, 6.78], [2.96, 15.09, 7.42], [0.02, 12.16, 7.4], [0.05, 15.16, 7.46], [2.93, 12.21, 7.55], [2.33, 12.19, 9.24], [0.56, 15.08, 9.19], [2.3, 15.08, 9.3], [0.61, 12.19, 9.27], [2.94, 16.51, 10.01], [0.01, 13.64, 10.01], [0.02, 16.5, 10.03], [2.91, 13.62, 10.03], [2.34, 13.63, 11.68], [0.56, 16.48, 11.68], [2.34, 16.5, 11.69], [0.59, 13.65, 11.71], [2.93, 15.05, 12.49], [0.0, 12.2, 12.51], [0.0, 15.06, 12.52], [2.9, 12.21, 12.52], [0.56, 15.08, 14.16], [2.34, 12.2, 14.16], [2.34, 15.07, 14.18], [0.59, 12.18, 14.19], [2.93, 16.52, 14.98], [0.0, 13.63, 15.0], [0.0, 16.5, 15.01], [2.9, 13.61, 15.01], [2.34, 13.63, 16.65], [0.56, 16.48, 16.65], [2.34, 16.5, 16.66], [0.59, 13.65, 16.68], [2.93, 15.05, 17.46], [0.0, 12.2, 17.48], [0.0, 15.06, 17.49], [2.9, 12.21, 17.49], [2.34, 12.2, 19.13], [0.57, 15.09, 19.14], [2.34, 15.06, 19.15], [0.59, 12.16, 19.16], [2.94, 16.52, 19.95], [4.66, 13.64, 19.92], [0.01, 16.48, 20.05], [2.9, 13.62, 19.95], [2.36, 13.6, 21.63], [0.57, 16.44, 21.75], [2.36, 16.54, 21.61], [0.6, 13.61, 21.59], [2.94, 15.05, 22.35], [4.54, 12.21, 22.1], [4.64, 14.93, 22.51], [2.96, 12.18, 22.33], [2.58, 2.9, 44.49], [0.23, 0.74, 44.04], [0.23, 2.89, 42.0], [2.57, 0.74, 41.95], [2.57, 2.89, 42.04], [0.24, 0.74, 39.91], [2.57, 15.8, 39.35], [0.24, 0.74, 37.04], [2.57, 2.89, 36.48], [2.57, 0.74, 34.44], [0.24, 2.89, 34.43], [0.24, 0.74, 34.43], [2.57, 2.89, 32.39], [0.23, 0.74, 31.82], [2.57, 2.89, 29.52], [0.23, 0.74, 28.96], [0.23, 2.84, 27.02], [2.58, 0.72, 27.09], [2.57, 2.87, 27.13], [0.22, 0.76, 25.08], [2.47, 16.31, 24.25], [2.58, 15.81, 44.49], [0.23, 13.65, 44.04], [0.23, 15.8, 42.0], [2.57, 13.65, 41.95], [2.57, 15.8, 42.04], [0.24, 13.65, 39.91], [2.57, 11.5, 39.35], [0.24, 13.65, 37.04], [2.57, 15.8, 36.48], [2.57, 13.65, 34.44], [0.24, 15.8, 34.43], [0.24, 13.65, 34.43], [2.57, 15.8, 32.39], [0.23, 13.65, 31.82], [2.57, 15.8, 29.52], [0.23, 13.65, 28.96], [0.24, 15.84, 27.02], [2.6, 13.75, 26.6], [2.57, 15.8, 27.2], [0.33, 14.05, 24.73], [2.49, 11.21, 24.26], [2.58, 11.5, 44.49], [0.23, 9.34, 44.04], [0.23, 11.5, 42.0], [2.57, 9.34, 41.95], [2.57, 11.5, 42.04], [0.24, 9.35, 39.91], [2.57, 7.19, 39.35], [0.24, 9.35, 37.04], [2.57, 11.5, 36.48], [2.57, 9.35, 34.44], [0.24, 11.5, 34.43], [0.24, 9.35, 34.43], [2.57, 11.5, 32.39], [0.23, 9.35, 31.82], [2.57, 11.5, 29.52], [0.23, 9.35, 28.96], [0.24, 11.62, 26.89], [2.58, 9.36, 26.98], [2.57, 11.53, 26.78], [0.26, 9.33, 24.85], [2.5, 7.21, 24.39], [2.58, 7.2, 44.49], [0.23, 5.04, 44.04], [0.23, 7.19, 42.0], [2.57, 5.04, 41.95], [2.57, 7.19, 42.04], [0.24, 5.04, 39.91], [2.57, 2.89, 39.35], [0.24, 5.04, 37.04], [2.57, 7.19, 36.48], [2.57, 5.04, 34.44], [0.24, 7.19, 34.43], [0.24, 5.04, 34.43], [2.57, 7.19, 32.39], [0.23, 5.04, 31.82], [2.57, 7.19, 29.52], [0.23, 5.04, 28.96], [0.23, 7.12, 26.93], [2.58, 4.97, 26.82], [2.57, 7.18, 26.89], [0.3, 4.77, 24.77], [2.5, 2.56, 24.45]], "largest_force_eV_per_A": 0.031}, "notes_on_the_results": {"warnings": ["Alone, the slab of BeSiN₂ has states deep in its gap, as a face that isn't fully reconstructed does. Its bare levels, the dipole and the work may therefore be far from a real surface's, and so may the line-up where the crystals hardly bond."]}, "run_times": ["structure search with the learned potential PET-MAD and D3 (252 atoms): 602 s on 16 vCPUs (Intel Xeon).", "r²SCAN+rVV10 potentials and edges of a bulk crystal in our DFT code, 2 runs (7 to 16 atoms): 5 to 6 s each on 16 vCPUs (AMD EPYC).", "HSE06 band edges of a bulk crystal in our DFT code, 2 runs (7 to 16 atoms): 6 to 7 s each on 16 vCPUs (AMD EPYC).", "r²SCAN+rVV10 relaxation of a slab in our DFT code, 3 runs (84 to 252 atoms): 142 to 1,283 s each on 16 vCPUs (Intel Xeon).", "r²SCAN+rVV10 single point of a slab in our DFT code, 3 runs (84 to 252 atoms): 116 to 379 s each on 16 vCPUs (AMD EPYC, Intel Xeon)."]}